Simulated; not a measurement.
{"formula": "Sc5Ga2Ge2", "space_group": "Cmce", "property": "orbital make-up of the electronic states", "method": {"name": "r²SCAN, with Löwdin's projections of the states", "program": "our DFT code", "known_error": "In our tests on 61 crystals, our DFT code and VASP agreed within 0.05 eV on a centre and 1 point on a share nine times in ten, but another choice of orbitals often changes a share by 10 to 60% of itself, and typically moves a centre by 0.1 eV, or by 0.3 for an early metal's d and 0.7 for a metal's p."}, "notes": ["Our DFT code projects the states on free atoms' orbitals, made orthogonal by Löwdin's method, and our own script averages over energy, so counts and shares are approximate.", "A shell's centre is the mean energy of the middle 80% of its filled states, over all its element's atoms, and its marks are the means around their 10% and 90% points. Its count includes its share of the bonds, so a formally empty shell has one too.", "Energies are from the Fermi level, and states are counted down to −17 eV. A shell may have gaps between its marks, so its centre is a mean and needn't be a level. Weight in a distant band can pull a mark far out, and the centre too.", "Densities of states are of both spins, and are converged to about 5%, except beside narrow peaks and in dips. Those at the Fermi level are averaged over about 0.1 eV, so beside a steep edge they take in its tail.", "The rest of the states lies in shells that aren't named, such as most elements' outer s, or in no orbital, as between the atoms. Most metals' empty p shells aren't projected on, so their neighbours' counts and shares take in part of that weight.", "The d shell of Sc is wide enough to take in part of the neighbours' states, so its weight in the filled states and at the Fermi level can be too high."], "structure": {"cell": {"a": 13.943, "b": 7.274, "c": 7.185}, "sites": [["Sc", "4a", 0, 0, 0], ["Sc", "16g", 0.1401, 0.1743, 0.3285], ["Ga", "8f", 0, 0.1239, 0.6237], ["Ge", "8d", 0.2046, 0, 0]], "relaxed_in": "r²SCAN", "starting_structure": "a guess, made by putting other elements into a known structure and scaling its cell"}, "values": {"filled_shells": {"Sc 3d": {"electrons_per_atom": 1.8, "centre_eV": -1.47, "lower_mark_eV": -5.3, "upper_mark_eV": -0.3}, "Ga 4s": {"electrons_per_atom": 1.2, "centre_eV": -6.29, "lower_mark_eV": -7.7, "upper_mark_eV": -3.5}, "Ga 4p": {"electrons_per_atom": 2.7, "centre_eV": -1.78, "lower_mark_eV": -5.1, "upper_mark_eV": -0.4}, "Ge 4s": {"electrons_per_atom": 1.5, "centre_eV": -8.23, "lower_mark_eV": -9.0, "upper_mark_eV": -6.1}, "Ge 4p": {"electrons_per_atom": 3.3, "centre_eV": -1.98, "lower_mark_eV": -3.5, "upper_mark_eV": -0.6}}, "states_at_the_fermi_level_per_eV_per_atom": 0.45, "mean_states_per_eV_per_atom_in_ranges_from_the_fermi_level": {"−1.5 to 0 eV": 0.81, "−0.3 to 0 eV": 0.68, "0 to 0.3 eV": 0.31, "0 to 1.5 eV": 0.65}, "shares_at_the_fermi_level_percent": {"Sc 3d": 61, "Ge 4p": 19, "Ga 4p": 17, "the rest": 3}, "states_at_the_fermi_level_per_eV_per_atom_of_its_element": {"Sc 3d": 0.49, "Ga 4s": 0.008, "Ga 4p": 0.34, "Ge 4s": 0.007, "Ge 4p": 0.38}}, "ground_state": {"method": "r²SCAN", "program": "our DFT code", "energy_above_hull_meV_per_atom": 43, "magnetic_order": "none"}, "notes_on_the_results": {"notes": ["Within 1.5 eV of the Fermi level the density of states, per eV and atom and averaged over about 0.1 eV, is highest (1.11) at +0.85 eV. It stays above half of that from +0.43 to +1.28 eV. Within 1.5 eV of the Fermi level it is lowest (0.23) at +0.25 eV."]}, "run_times": {"this_property": ["Our DFT code, r²SCAN single point with density of states (18 atoms, 180 k-points, 900-point k-mesh for the density of states): 2.4 min on 16 vCPUs (Intel Xeon)."]}}